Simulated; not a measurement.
{"property": "how strain changes a point defect's energies", "host": "bixbyite In2O3", "formula": "In2O3", "defect": "vanadium on a site of In", "symbol": "V_In", "method": "Plane-wave PAW DFT, in a supercell of 160 sites with one k-point away from Γ, Gaussian smearing of 0.01 eV and no symmetry, at 0 K and without vibrations, dispersion or spin–orbit coupling. Each charge starts from its own lowest site, structure and spin, which a search of many sites, rebonded shapes and random moves had found in r²SCAN and HSE06, without strain. HSE06 relaxed the atoms to 0.005 eV/Å without strain, and to 0.01 at each strain of the series. DD-r²SCAN and r²SCAN each moved the atoms again, without strain. Each method has its own lattice and elastic constants, and its cutoff's middle is 510 eV in HSE06, 570 eV in DD-r²SCAN and 570 eV in r²SCAN. DD-r²SCAN is a dielectric-dependent global hybrid on r²SCAN, whose 23.2% of exact exchange is the inverse of r²SCAN's optical permittivity. Each relaxed cell was searched for lower electronic states, with an open shell's net spin held. A strained one starts from the unstrained structure and magnetic order, so another form may come lower under strain. Dipoles come from the stress less the perfect supercell's, averaged over the defect's own symmetry. Charged formation energies have Kumagai and Oba's correction, with r²SCAN's static permittivity and its slope in the strain. Their dipoles take the band edge's own slope, in place of the program's estimated offset.", "known_error": "Against measurements, and as a share of their mean size, HSE06 missed the volumes of 12 dopants in Si, Ge, GaAs and diamond by 20% on average, the pressure shifts of 16 levels in Si, Ge, GaAs and InP by 19%, and the traceless dipoles of 6 defects in Si and diamond by 26%, with every clear sign right. Most of those levels' shifts are largely the band's own. No other host was checked, and so no oxide or nitride.", "definitions": "Strain and stress are positive in tension. The conventional cell's a lies along x and its b in the plane of x and y, and tensors are listed as xx, yy, zz, yz, xz and xy. The elastic dipole is minus the formation energy's slope in the strain, with the atoms' chemical potentials fixed. The relaxation volume is that energy's slope in the pressure, where 1 Å³ is 6.24 meV/GPa. It's the crystal's change of volume at a fixed number of sites. An atom's listed neighbours are only its nearest, and may leave out bonds that are over about a tenth longer. A charged defect's values depend on where its electrons go, and have the Fermi level tied to the valence band's top unless they name the conduction band. Where a strain splits either edge, dipoles and slopes take its mean, while the series takes the highest valence state and the lowest conduction one. Under biaxial strain the crystal is a film on the named plane with a free face, and under uniaxial stress a bar along the named direction with free sides, both by linear elasticity. Slopes are for the printed orientation under each equivalent plane or direction. The series takes at each sign the one that lowers the energy most, as if the defect could turn. Each charge is oriented and turned by itself, so the difference of two charges' printed slopes needn't be a level's. The values hold only for the printed form and its copies under the host's symmetry. Any form on an unlike site or along an unlike bond wasn't strained, though it can lie close in energy and have slopes of the other sign.", "notes": ["All the methods share a supercell and k-point that needn't have the host's symmetry. Where an unpaired electron has nearly equal orbitals to choose from, that can pick one or turn the dipole."], "host_crystal": {"space_group": "Ia-3", "a_b_c_Å": {"HSE06": [10.139, 10.139, 10.139], "DD-r²SCAN": [10.079, 10.079, 10.079], "r²SCAN": [10.157, 10.157, 10.157]}, "volume_per_atom_Å3": {"HSE06": 13.03, "DD-r²SCAN": 12.8, "r²SCAN": 13.1}, "bulk_modulus_GPa": {"HSE06": 171, "DD-r²SCAN": 186, "r²SCAN": 169}, "elastic_constants_in_HSE06_GPa": {"C11": 260, "C12": 127, "C44": 67}, "band_gap_eV": {"HSE06": 2.64, "DD-r²SCAN": 3.67, "r²SCAN": 1.67}, "gap_under_pressure_meV_per_GPa": {"HSE06": 37.1, "DD-r²SCAN": 35.6, "r²SCAN": 33.7}, "dipole_to_add_per_unit_charge_for_the_conduction_band_in_HSE06_eV": [6.3, 6.3, 6.3, 0.0, 0.0, 0.0]}, "states": [{"charge": 2, "net_spin_μB": 0, "structure_in_HSE06": {"point_group_within_0.1_Å": "2", "in_words": "One V has 4 O at 1.76 to 1.79 Å and 2 O at 2.30 Å, and lies 0.16 Å from a site of In, which in the perfect crystal has 6 neighbours at a mean 2.19 Å. The host's other largest moves are O by 0.48 Å and O by 0.48 Å.", "nearest_atoms_Å": ["V 0.00 0.00 0.00", "O -0.86 -1.22 -0.94", "O 0.86 -1.22 0.94", "O -1.10 0.66 1.25", "O 1.10 0.66 -1.25", "O -1.42 1.35 -1.21", "O 1.42 1.35 1.21"]}, "Bader_charges_and_volumes_in_HSE06": "V +2.41 e and 6.7 Å³; the perfect host's In +1.97 e and 12.1 Å³; the perfect host's O -1.32 e and 13.6 Å³", "elastic_dipole_eV": {"HSE06": [-5.2, -7.4, -5.7, 0.0, 2.1, 0.0], "DD-r²SCAN": [-6.1, -8.3, -6.5, 0.0, 1.9, 0.0], "r²SCAN": [-5.6, -7.4, -5.8, 0.0, 1.8, 0.0]}, "relaxation_volume_Å3": {"HSE06": -5.7, "DD-r²SCAN": -6.0, "r²SCAN": -5.9}, "relaxation_volume_with_the_Fermi_level_at_the_conduction_band_Å3": {"HSE06": 6.2, "DD-r²SCAN": 5.4, "r²SCAN": 4.9}, "slopes_of_the_formation_energy": {"meV_per_%_of_biaxial_strain": {"(0 0 1)": {"HSE06": 71, "DD-r²SCAN": 79, "r²SCAN": 72}, "(0 1 0)": {"HSE06": 36, "DD-r²SCAN": 42, "r²SCAN": 39}, "(1 0 0)": {"HSE06": 80, "DD-r²SCAN": 86, "r²SCAN": 76}}, "meV_per_%_of_strain_under_uniaxial_stress": {"[1 1 0], [1 -1 0]": {"HSE06": 24, "DD-r²SCAN": 27, "r²SCAN": 25}, "[1 0 -1]": {"HSE06": 40, "DD-r²SCAN": 39, "r²SCAN": 37}, "[1 0 1]": {"HSE06": -16, "DD-r²SCAN": -10, "r²SCAN": -10}, "[0 1 -1], [0 1 1]": {"HSE06": 27, "DD-r²SCAN": 30, "r²SCAN": 26}}}}, {"charge": 1, "net_spin_μB": 1, "structure_in_HSE06": {"point_group_within_0.04_Å": "2", "in_words": "One V has 4 O at 1.87 to 1.92 Å and 2 O at 2.18 Å, and lies on a site of In, which in the perfect crystal has 6 neighbours at a mean 2.19 Å. The host's other largest moves are O by 0.36 Å and O by 0.36 Å. The largest moments, in μB, are 0.96 on V.", "nearest_atoms_Å": ["V 0.00 0.00 0.00", "O 0.59 1.34 1.17", "O 0.59 -1.34 -1.17", "O -1.36 1.02 -0.89", "O -1.36 -1.02 0.89", "O 1.25 -1.16 1.36", "O 1.25 1.16 -1.36"]}, "Bader_charges_and_volumes_in_HSE06": "V +2.26 e and 7.4 Å³", "elastic_dipole_eV": {"HSE06": [-10.3, -9.1, -9.0, -0.9, 0.0, 0.0], "DD-r²SCAN": [-10.9, -9.4, -9.5, -0.8, 0.0, 0.0], "r²SCAN": [-9.8, -8.5, -8.6, -0.9, 0.0, 0.0]}, "relaxation_volume_Å3": {"HSE06": -8.9, "DD-r²SCAN": -8.5, "r²SCAN": -8.5}, "relaxation_volume_with_the_Fermi_level_at_the_conduction_band_Å3": {"HSE06": -2.9, "DD-r²SCAN": -2.8, "r²SCAN": -3.1}, "slopes_of_the_formation_energy": {"meV_per_%_of_biaxial_strain": {"(0 0 1)": {"HSE06": 106, "DD-r²SCAN": 107, "r²SCAN": 98}, "(0 1 0)": {"HSE06": 105, "DD-r²SCAN": 108, "r²SCAN": 99}, "(1 0 0)": {"HSE06": 80, "DD-r²SCAN": 79, "r²SCAN": 73}}, "meV_per_%_of_strain_under_uniaxial_stress": {"[1 1 0], [1 -1 0], [1 0 -1], [1 0 1]": {"HSE06": 36, "DD-r²SCAN": 37, "r²SCAN": 33}, "[0 1 -1]": {"HSE06": 15, "DD-r²SCAN": 17, "r²SCAN": 13}, "[0 1 1]": {"HSE06": 39, "DD-r²SCAN": 37, "r²SCAN": 36}}}}, {"charge": 0, "net_spin_μB": 2, "structure_in_HSE06": {"point_group_within_0.04_Å": "2", "in_words": "One V has 6 O at 2.02 to 2.15 Å, and lies on a site of In, which in the perfect crystal has 6 neighbours at a mean 2.19 Å. The largest moments, in μB, are 1.84 on V.", "nearest_atoms_Å": ["V 0.00 0.00 0.00", "O -0.92 -1.45 -1.06", "O 0.92 -1.45 1.06", "O -1.27 0.70 1.46", "O 1.27 0.71 -1.47", "O -1.36 1.20 -1.16", "O 1.36 1.20 1.16"]}, "Bader_charges_and_volumes_in_HSE06": "V +2.00 e and 8.7 Å³", "elastic_dipole_eV": {"HSE06": [-7.5, -7.7, -7.4, 0.0, 0.1, 0.0], "DD-r²SCAN": [-7.6, -7.8, -7.5, 0.0, 0.0, 0.0], "r²SCAN": [-7.5, -7.6, -7.3, 0.0, 0.1, 0.0]}, "relaxation_volume_Å3": {"HSE06": -7.1, "DD-r²SCAN": -6.6, "r²SCAN": -7.1}, "slopes_of_the_formation_energy": {"meV_per_%_of_biaxial_strain": {"(0 0 1), (1 0 0)": {"HSE06": 79, "DD-r²SCAN": 77, "r²SCAN": 76}, "(0 1 0)": {"HSE06": 74, "DD-r²SCAN": 72, "r²SCAN": 72}}, "meV_per_%_of_strain_under_uniaxial_stress": {"[1 1 0], [1 -1 0], [1 0 -1], [0 1 -1], [0 1 1]": {"HSE06": 26, "DD-r²SCAN": 26, "r²SCAN": 26}, "[1 0 1]": {"HSE06": 24, "DD-r²SCAN": 25, "r²SCAN": 23}}}}], "levels": [{"transition": "(+2/+1)", "above_the_valence_band_eV": {"HSE06": 1.53, "DD-r²SCAN": 1.74, "r²SCAN": 1.26}, "growth_of_its_distance_from_the_valence_band_meV_per_GPa": {"HSE06": -20, "DD-r²SCAN": -16, "r²SCAN": -16}, "growth_of_its_distance_from_the_conduction_band_meV_per_GPa": {"HSE06": 57, "DD-r²SCAN": 51, "r²SCAN": 50}}, {"transition": "(+1/0)", "notes": ["In r²SCAN it lies outside the gap."], "above_the_valence_band_eV": {"HSE06": 2.32, "DD-r²SCAN": 2.57, "r²SCAN": 1.95}, "growth_of_its_distance_from_the_valence_band_meV_per_GPa": {"HSE06": 11, "DD-r²SCAN": 12, "r²SCAN": 9}, "growth_of_its_distance_from_the_conduction_band_meV_per_GPa": {"HSE06": 26, "DD-r²SCAN": 23, "r²SCAN": 25}}], "agreement_of_the_methods": "Each of the defect's volumes and slopes has 3 methods. Of the 26 that aren't close to zero, they agree on every sign, and their range is a median 9% of the largest size. They agree on the order of the charges' volumes.", "series_in_HSE06": {"hydrostatic_pressure": {"volume_change_%": [-1.5, 0.0, 1.5], "pressure_GPa": [2.66, 0.0, -2.47], "band_gap_eV": [2.734, 2.637, 2.543], "charge_+2": {"change_in_formation_energy_meV": [-96, 0, 82], "the_same_at_the_conduction_band_meV": [97, 0, -106], "mean_distance_from_V_to_its_4_nearest_O_Å": [1.777, 1.775, 1.772]}, "charge_+1": {"change_in_formation_energy_meV": [-144, 0, 138], "the_same_at_the_conduction_band_meV": [-48, 0, 43], "mean_distance_from_V_to_its_4_nearest_O_Å": [1.891, 1.896, 1.9]}, "charge_0": {"change_in_formation_energy_meV": [-116, 0, 111], "mean_distance_from_V_to_its_6_nearest_O_Å": [2.067, 2.077, 2.087]}, "(+2/+1)_above_the_valence_band_eV": [1.485, 1.533, 1.589], "(+1/0)_above_the_valence_band_eV": [2.346, 2.317, 2.29]}, "biaxial_strain_on_(0 0 1)_unless_another_is_named": {"strain_%": [-2.0, -1.0, 0.0, 1.0, 2.0], "stress_GPa": [-5.54, -2.7, 0.0, 2.56, 4.99], "volume_change_per_unit_strain": 1.02, "band_gap_eV": [2.72, 2.685, 2.637, 2.558, 2.467], "rise_of_the_valence_top_beyond_its_mean_slope_meV": [38, 15, 0, 13, 33], "charge_+2": {"plane": ["(1 0 0)", "(1 0 0)", null, "(0 1 0)", "(0 1 0)"], "change_in_formation_energy_meV": [-111, -56, 0, 49, 91], "the_same_at_the_conduction_band_meV": [54, 40, 0, -110, -250], "mean_distance_from_V_to_its_4_nearest_O_Å": [1.773, 1.775, 1.775, 1.77, 1.764]}, "charge_+1": {"plane": ["(0 0 1)", "(0 0 1)", null, "(1 0 0)", "(1 0 0)"], "change_in_formation_energy_meV": [-183, -93, 0, 88, 177], "the_same_at_the_conduction_band_meV": [-100, -45, 0, 9, 6], "mean_distance_from_V_to_its_4_nearest_O_Å": [1.887, 1.891, 1.896, 1.897, 1.897]}, "charge_0": {"plane": ["(0 0 1)", "(0 0 1)", null, "(0 1 0)", "(0 1 0)"], "change_in_formation_energy_meV": [-162, -80, 0, 74, 146], "mean_distance_from_V_to_its_6_nearest_O_Å": [2.063, 2.07, 2.077, 2.084, 2.091]}, "(+2/+1)_above_the_valence_band_eV": [1.461, 1.496, 1.533, 1.572, 1.619], "(+1/0)_above_the_valence_band_eV": [2.338, 2.33, 2.317, 2.303, 2.287]}, "uniaxial_stress_along_[1 1 0]_unless_another_is_named": {"strain_%": [-1.0, 0.0, 1.0], "stress_GPa": [-1.81, 0.0, 1.74], "volume_change_per_unit_strain": 0.35, "band_gap_eV": [2.654, 2.637, 2.612], "rise_of_the_valence_top_beyond_its_mean_slope_meV": [5, 0, 3], "charge_+2": {"direction": ["[1 0 -1]", null, "[1 0 1]"], "change_in_formation_energy_meV": [-33, 0, -16], "the_same_at_the_conduction_band_meV": [0, 0, -67], "mean_distance_from_V_to_its_4_nearest_O_Å": [1.772, 1.775, 1.769]}, "charge_+1": {"direction": ["[0 1 1]", null, "[0 1 -1]"], "change_in_formation_energy_meV": [-35, 0, 16], "the_same_at_the_conduction_band_meV": [-18, 0, -9], "mean_distance_from_V_to_its_4_nearest_O_Å": [1.892, 1.896, 1.893]}, "charge_0": {"direction": ["[1 1 0]", null, "[1 0 1]"], "change_in_formation_energy_meV": [-27, 0, 24], "mean_distance_from_V_to_its_6_nearest_O_Å": [2.075, 2.077, 2.081]}, "(+2/+1)_above_the_valence_band_eV": [1.531, 1.533, 1.565], "(+1/0)_above_the_valence_band_eV": [2.325, 2.317, 2.325]}}, "run_times": ["HSE06 relaxation and search for lower states of the perfect supercell, in the DFT code (160 atoms): 33 s on one H200.", "HSE06 relaxation and search for lower states, in the DFT code, 3 runs (160 atoms): 37 to 71 s each on one H100.", "HSE06 relaxations and searches for lower states under strain of the perfect supercell, in the DFT code (160 atoms): 53 s on one H100.", "HSE06 relaxations and searches for lower states under strain of the perfect supercell, in the DFT code, 8 runs (160 atoms): 51 to 116 s each on one H200.", "HSE06 relaxations and searches for lower states under strain, in the DFT code, 3 runs (160 atoms): 282 to 356 s each on one H100.", "DD-r²SCAN relaxation and search for lower states of the perfect supercell, in the DFT code (160 atoms): 50 s on one H100.", "DD-r²SCAN relaxation and search for lower states, in the DFT code, 3 runs (160 atoms): 53 to 98 s each on one H100.", "r²SCAN relaxation and search for lower states of the perfect supercell, in the DFT code (160 atoms): 91 s on 16 vCPUs (AMD EPYC).", "r²SCAN relaxation and search for lower states, in the DFT code, 3 runs (160 atoms): 174 to 288 s each on 16 vCPUs (AMD EPYC, Intel Xeon)."]}